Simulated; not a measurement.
{"property": "how strain changes a point defect's energies", "host": "wurtzite GaN", "formula": "GaN", "defect": "Ta on a site of Ga", "symbol": "Ta_Ga", "method": "Plane-wave PAW DFT, in a supercell of 300 sites with one k-point at Γ, Gaussian smearing of 0.01 eV and no symmetry, at 0 K and without vibrations, dispersion or spin–orbit coupling. Each charge starts from its own lowest site, structure and spin, which a search of many sites, rebonded shapes and random moves had found in r²SCAN and HSE06, without strain. HSE06 relaxed the atoms to 0.005 eV/Å without strain, and to 0.01 at each strain of the series. DD-r²SCAN, r²SCAN and HSEsol each moved the atoms again, without strain. Each method has its own lattice and elastic constants, and its cutoff's middle is 510 eV in HSE06, 570 eV in DD-r²SCAN, 570 eV in r²SCAN and 570 eV in HSEsol. DD-r²SCAN is a dielectric-dependent global hybrid on r²SCAN, whose 18.4% of exact exchange is the inverse of r²SCAN's optical permittivity. G₀W₀ gives only the slope of the host's gap, on r²SCAN's orbitals and lattice and among 6×6×2 k-points, and warned that its gap or screening isn't converged. Each relaxed cell was searched for lower electronic states, with an open shell's net spin held. A strained one starts from the unstrained structure and magnetic order, so another form may come lower under strain. Dipoles come from the stress less the perfect supercell's, averaged over the defect's own symmetry. Charged formation energies have Kumagai and Oba's correction, with r²SCAN's static permittivity and its slope in the strain. Their dipoles take the band edge's own slope, in place of the program's estimated offset.", "known_error": "Against measurements, and as a share of their mean size, HSE06 missed the volumes of 12 dopants in Si, Ge, GaAs and diamond by 20% on average, the pressure shifts of 16 levels in Si, Ge, GaAs and InP by 19%, and the traceless dipoles of 6 defects in Si and diamond by 26%, with every clear sign right. Most of those levels' shifts are largely the band's own. No other host was checked, and so no oxide or nitride.", "definitions": "Strain and stress are positive in tension. The conventional cell's a lies along x and its b in the plane of x and y, and tensors are listed as xx, yy, zz, yz, xz and xy. The elastic dipole is minus the formation energy's slope in the strain, with the atoms' chemical potentials fixed. The relaxation volume is that energy's slope in the pressure, where 1 Å³ is 6.24 meV/GPa. It's the crystal's change of volume at a fixed number of sites. An atom's listed neighbours are only its nearest, and may leave out bonds that are over about a tenth longer. A charged defect's values depend on where its electrons go, and have the Fermi level tied to the valence band's top unless they name the conduction band. Where a strain splits either edge, dipoles and slopes take its mean, while the series takes the highest valence state and the lowest conduction one. Under biaxial strain the crystal is a film on the named plane with a free face, and under uniaxial stress a bar along the named direction with free sides, both by linear elasticity. Slopes are for the printed orientation under each equivalent plane or direction. The series takes at each sign the one that lowers the energy most, as if the defect could turn. Each charge is oriented and turned by itself, so the difference of two charges' printed slopes needn't be a level's. The values hold only for the printed form and its copies under the host's symmetry. Any form on an unlike site or along an unlike bond (basal instead of along c, or the reverse) wasn't strained, though it can lie close in energy and have slopes of the other sign.", "notes": ["r²SCAN has no value for the charge +1, since a carrier spread over the supercell."], "host_crystal": {"space_group": "P6_3mc", "a_b_c_Å": {"HSE06": [3.185, 3.185, 5.178], "DD-r²SCAN": [3.171, 3.171, 5.157], "r²SCAN": [3.184, 3.184, 5.184], "HSEsol": [3.162, 3.162, 5.143]}, "volume_per_atom_Å3": {"HSE06": 11.37, "DD-r²SCAN": 11.23, "r²SCAN": 11.38, "HSEsol": 11.13}, "bulk_modulus_GPa": {"HSE06": 199, "DD-r²SCAN": 209, "r²SCAN": 196, "HSEsol": 210}, "elastic_constants_in_HSE06_GPa": {"C11": 368, "C12": 134, "C13": 96, "C33": 402, "C44": 101, "C66": 117}, "band_gap_eV": {"HSE06": 3.22, "DD-r²SCAN": 3.81, "r²SCAN": 2.37, "HSEsol": 3.33}, "gap_under_pressure_meV_per_GPa": {"HSE06": 38.6, "DD-r²SCAN": 37.6, "r²SCAN": 35.7, "HSEsol": 36.7, "G₀W₀": 46.2}, "dipole_to_add_per_unit_charge_for_the_conduction_band_in_HSE06_eV": [5.9, 5.9, 11.2, 0.0, 0.0, 0.0]}, "states": [{"charge": 2, "net_spin_μB": 0, "structure_in_HSE06": {"point_group_within_0.1_Å": "3m", "in_words": "One Ta has 4 N at 1.94 Å, and lies on a site of Ga, which in the perfect crystal has 4 neighbours at a mean 1.95 Å.", "nearest_atoms_Å": ["Ta 0.00 0.00 0.00", "N 0.00 0.00 1.94", "N 1.60 -0.92 -0.60", "N 0.00 1.85 -0.60", "N -1.60 -0.92 -0.60"]}, "Bader_charges_and_volumes_in_HSE06": "Ta +2.58 e and 11.2 Å³; the perfect host's Ga +1.69 e and 9.1 Å³; the perfect host's N -1.69 e and 13.7 Å³", "elastic_dipole_eV": {"HSE06": [11.0, 11.0, 2.4, 0.0, 0.0, 0.0], "DD-r²SCAN": [11.7, 11.7, 2.6, 0.0, 0.0, 0.0], "r²SCAN": [11.7, 11.7, 2.7, 0.0, 0.0, 0.0], "HSEsol": [11.6, 11.6, 2.4, 0.0, 0.0, 0.0]}, "relaxation_volume_Å3": {"HSE06": 6.6, "DD-r²SCAN": 6.6, "r²SCAN": 7.1, "HSEsol": 6.5}, "relaxation_volume_with_the_Fermi_level_at_the_conduction_band_Å3": {"HSE06": 18.9, "DD-r²SCAN": 18.7, "r²SCAN": 18.5, "HSEsol": 18.3}, "slopes_of_the_formation_energy": {"meV_per_%_of_biaxial_strain": {"(0 0 1)": {"HSE06": -209, "DD-r²SCAN": -220, "r²SCAN": -220, "HSEsol": -220}}, "meV_per_%_of_strain_under_uniaxial_stress": {"[1 0 0], [1 1 0], [0 1 0]": {"HSE06": -71, "DD-r²SCAN": -74, "r²SCAN": -74, "HSEsol": -74}}}}, {"charge": 1, "net_spin_μB": 1, "structure_in_HSE06": {"point_group_within_0.04_Å": "m", "in_words": "One Ta has 4 N at 1.98 to 2.05 Å, and lies on a site of Ga, which in the perfect crystal has 4 neighbours at a mean 1.95 Å. The largest moments, in μB, are 0.68 on Ta.", "nearest_atoms_Å": ["Ta 0.00 0.00 0.00", "N 1.69 -0.88 -0.53", "N -1.69 -0.88 -0.53", "N 0.00 1.94 -0.56", "N 0.00 0.04 2.05"]}, "Bader_charges_and_volumes_in_HSE06": "Ta +2.25 e and 12.6 Å³", "elastic_dipole_eV": {"HSE06": [11.3, 8.3, 2.7, -0.7, 0.0, 0.0], "DD-r²SCAN": [12.1, 8.8, 2.9, -0.9, 0.0, 0.0], "HSEsol": [11.8, 8.8, 2.5, -0.5, 0.0, 0.0]}, "relaxation_volume_Å3": {"HSE06": 6.0, "DD-r²SCAN": 6.1, "HSEsol": 5.9}, "relaxation_volume_with_the_Fermi_level_at_the_conduction_band_Å3": {"HSE06": 12.2, "DD-r²SCAN": 12.1, "HSEsol": 11.7}, "slopes_of_the_formation_energy": {"meV_per_%_of_biaxial_strain": {"(0 0 1)": {"HSE06": -184, "DD-r²SCAN": -195, "HSEsol": -193}}, "meV_per_%_of_strain_under_uniaxial_stress": {"[1 0 0]": {"HSE06": -82, "DD-r²SCAN": -88, "HSEsol": -85}, "[1 1 0], [0 1 0]": {"HSE06": -52, "DD-r²SCAN": -54, "HSEsol": -55}}}}], "levels": [{"transition": "(+2/+1)", "above_the_valence_band_eV": {"HSE06": 2.95, "DD-r²SCAN": 3.14, "HSEsol": 2.93}, "growth_of_its_distance_from_the_valence_band_meV_per_GPa": {"HSE06": -4, "DD-r²SCAN": -3, "HSEsol": -4}, "growth_of_its_distance_from_the_conduction_band_meV_per_GPa": {"HSE06": 42, "DD-r²SCAN": 41, "HSEsol": 41}}], "agreement_of_the_methods": "Each of the defect's volumes and slopes has 3 to 4 methods. Of the 11 that aren't close to zero, they agree on every sign, and their range is a median 4% of the largest size.", "series_in_HSE06": {"hydrostatic_pressure": {"volume_change_%": [-1.5, 0.0, 1.5], "pressure_GPa": [3.09, 0.0, -2.88], "band_gap_eV": [3.341, 3.225, 3.11], "charge_+2": {"change_in_formation_energy_meV": [124, 0, -119], "the_same_at_the_conduction_band_meV": [356, 0, -349], "mean_distance_from_Ta_to_its_4_nearest_N_Å": [1.936, 1.941, 1.946]}, "charge_+1": {"change_in_formation_energy_meV": [113, 0, -108], "the_same_at_the_conduction_band_meV": [229, 0, -223], "mean_distance_from_Ta_to_its_4_nearest_N_Å": [2.001, 2.007, 2.013]}, "(+2/+1)_above_the_valence_band_eV": [2.935, 2.946, 2.956]}, "biaxial_strain_on_(0 0 1)": {"strain_%": [-2.0, -1.0, 0.0, 1.0, 2.0], "stress_GPa": [-9.77, -4.71, 0.0, 4.37, 8.4], "volume_change_per_unit_strain": 1.52, "band_gap_eV": [3.321, 3.282, 3.225, 3.094, 2.944], "rise_of_the_valence_top_beyond_its_mean_slope_meV": [15, 4, 0, 62, 137], "charge_+2": {"change_in_formation_energy_meV": [436, 214, 0, -88, -154], "the_same_at_the_conduction_band_meV": [628, 328, 0, -350, -716], "mean_distance_from_Ta_to_its_4_nearest_N_Å": [1.93, 1.935, 1.941, 1.947, 1.953]}, "charge_+1": {"change_in_formation_energy_meV": [373, 186, 0, -123, -234], "the_same_at_the_conduction_band_meV": [469, 243, 0, -254, -515], "mean_distance_from_Ta_to_its_4_nearest_N_Å": [1.992, 1.999, 2.007, 2.015, 2.023]}, "(+2/+1)_above_the_valence_band_eV": [2.883, 2.917, 2.946, 2.911, 2.866]}, "uniaxial_stress_along_[1 0 0]_unless_another_is_named": {"strain_%": [-1.0, 0.0, 1.0], "stress_GPa": [-3.15, 0.0, 3.02], "volume_change_per_unit_strain": 0.52, "band_gap_eV": [3.206, 3.225, 3.166], "rise_of_the_valence_top_beyond_its_mean_slope_meV": [39, 0, 36], "charge_+2": {"change_in_formation_energy_meV": [147, 0, -2], "the_same_at_the_conduction_band_meV": [109, 0, -120], "mean_distance_from_Ta_to_its_4_nearest_N_Å": [1.939, 1.941, 1.943]}, "charge_+1": {"direction": ["[1 1 0]", null, "[1 0 0]"], "change_in_formation_energy_meV": [83, 0, -48], "the_same_at_the_conduction_band_meV": [64, 0, -107], "mean_distance_from_Ta_to_its_4_nearest_N_Å": [2.004, 2.007, 2.009]}, "(+2/+1)_above_the_valence_band_eV": [2.882, 2.946, 2.9]}}, "run_times": ["HSE06 relaxation and search for lower states of the perfect supercell, in the DFT code (300 atoms): 44 s on one H100.", "HSE06 relaxation and search for lower states, in the DFT code, 2 runs (300 atoms): 46 to 76 s each on one H200.", "HSE06 relaxations and searches for lower states under strain of the perfect supercell, in the DFT code, 4 runs (300 atoms): 83 to 145 s each on one H200.", "HSE06 relaxations and searches for lower states under strain, in the DFT code, 2 runs (300 atoms): 322 to 562 s each on one H200.", "DD-r²SCAN relaxation and search for lower states of the perfect supercell, in the DFT code (300 atoms): 58 s on one H200.", "DD-r²SCAN relaxation and search for lower states, in the DFT code, 2 runs (300 atoms): 63 to 108 s each on one H200.", "r²SCAN relaxation and search for lower states of the perfect supercell, in the DFT code (300 atoms): 103 s on 32 vCPUs (AMD EPYC).", "r²SCAN relaxation and search for lower states, in the DFT code, 2 runs (300 atoms): 133 to 177 s each on 32 vCPUs (AMD EPYC, Intel Xeon).", "HSEsol relaxation and search for lower states of the perfect supercell, in the DFT code (300 atoms): 53 s on one H200.", "HSEsol relaxation and search for lower states, in the DFT code, 2 runs (300 atoms): 77 to 89 s each on one H200."]}